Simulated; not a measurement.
{"reaction": "Si(OCH3)4 + Si2H6 → CH3OSi(OCH3)(SiH3)OCH3 + SiH3OCH3", "what": "Silylation in the gas: CH3O on Si changes places with SiH3 on the Si of Si2H6.", "about": "One reaction of two uncharged molecules in the gas. The first is a precursor for atomic layer or chemical vapour deposition, a fragment of one or the product of its earlier exchanges, and the other a co-reactant, etchant, by-product or radical that it may meet. Such reactions run where doses overlap, and are only analogues of those on a surface. The reaction was listed by rule, so the same pair may react faster in another way, and its molecules may never have been made. Each is taken as a monomer, though some, such as BH3 and many of Al's, dimerise. Formulas show which atoms are joined, and no multiple bonds.", "method": {"program": "PySCF 2.15.1, in Gaussian basis sets with density fitting. Elements beyond Kr have scalar-relativistic core potentials, and lighter ones no relativity.", "search": "The learned potential OrbMol-v2 searched each molecule's shapes, conformers and spins. It sought the path from random guesses with the bonds half made, and by drawing the free molecules together, and followed each saddle down on both sides. Isomers of one complex are taken to interconvert freely.", "structures": "The lowest few forms of each molecule and the lowest path's saddles were relaxed in ωB97X-D3(BJ), in def2-TZVP with def2-SVP on C and H. So were that path's intermediates, and the reactants' complex and the deepest one where the potential binds them by over 34 kJ/mol, in one whole spin. That functional also gave the harmonic vibrations (by finite differences), the dipoles, the Mayer bond orders and the Hirshfeld charges, whose free atoms are spherical, spin-restricted Hartree–Fock ones.", "energies": "Single points on those structures in def2-TZVPD, with no counterpoise correction. ωB97M-V is the main method, and each molecule has the spin that is lowest in it. Open shells are unrestricted, and so is a singlet saddle, pair's complex or molecule with a partly filled d shell, where ωB97X-D3(BJ) finds that lower. Those states were tested for stability only in that functional, from which the others start. The d⁰ molecules of Cr, Ru and Os were tested too, unless a doubt says otherwise, but are taken as open shells only where all four functionals prefer that by 8 kJ/mol or more, since exact exchange favours it. Other singlet molecules are restricted and untested. r²SCAN has no exact exchange, and usually puts barriers too low. Spin–orbit coupling is left out, but for the levels of free O, OH and halogen atoms, which are from separate first-order PBE0 runs in our DFT code.", "CCSD(T)": "On restricted Hartree–Fock orbitals with a frozen core, in def2-TZVPP, plus MP2's change on going to def2-QZVPP. It isn't extrapolated to a complete basis. Transition metals' outer s and p shells, and the d shells of Ga to Br and In to I, are correlated in these valence bases with no counterpoise correction, which overbinds their saddles and complexes (by up to 26 kJ/mol, or 39%, in a few tests in MP2).", "thermal_terms": "Ideal gases at 1 bar, of rigid rotors with unscaled harmonic vibrations, each in one conformer. The entropy of modes under about 100 cm⁻¹ is damped by Grimme's formula. All the methods share these terms.", "rates": "Transition-state theory from the free reactants over each saddle, with Eckart's tunnelling. That is in series with their meeting, as hard spheres 5 Å across, and with the products' parting, by detailed balance with such a meeting (or for a single product, with its falling apart at kT/h). They're forward rates, in the limit of high pressure, with any complex in a steady state. An error of 10 kJ/mol changes one eightfold at 300 °C. The shared entropies' error can be tenfold too, and isn't in the spread."}, "known_errors": ["Against measurements on small molecules, ωB97M-V missed three of our five marks. Its reaction enthalpies are off by 7 kJ/mol on average (8%) in 27 cases with no transition metal, which passed, and by 20 (24%) in 14 with one, which missed. Its 16 rates of abstraction are off threefold on average, which passed. Its 12 other rates are off twentyfold, and their changes between like cases by 106%, which missed. The worst are its only two of transition metals: Ti(NMe2)4 with NH3 is ten million times too slow, for no known reason, and Fe(CO)4 with H2, which changes spin, 20,000 times too fast. Its 20 activation energies are off by 7 kJ/mol (42%), which missed. In that order CCSD(T), which lacks that Ti case, is off by 6%, 16%, elevenfold, eightfold and 21%. Four more cases have no calculated rate. Nearly all the rates are of silanes and germanes, and none is of Mo, W, Ru, Rh or Ir, nor of an exchange between centres, a silylation, an addition to an oxo or a transfer of O.", "In 47 random cases with a rate, most of them small, a separate search from other random starts gave one over ten times higher in 1 (2%), by 300,000 times, and over ten times lower in 2.", "DFT refines only the potential's lowest saddle for a stage, unless that fails. "], "molecules": {"Si(OCH3)4": {"spin": "singlet", "reacting_bonds": ["Si–O 1.63 Å, order 1.21"], "charges_e": ["Si +0.55"], "dipole_D": 0.01, "symmetry_number": 2}, "Si2H6": {"spin": "singlet", "reacting_bonds": ["Si–Si 2.33 Å, order 0.95"], "charges_e": ["Si +0.20"], "dipole_D": 0.0, "symmetry_number": 6}, "CH3OSi(OCH3)(SiH3)OCH3": {"spin": "singlet", "reacting_bonds": ["Si–Si 2.33 Å, order 0.94"], "charges_e": ["Si +0.42"], "dipole_D": 1.58, "symmetry_number": 1}, "SiH3OCH3": {"spin": "singlet", "reacting_bonds": ["Si–O 1.65 Å, order 1.13"], "charges_e": ["Si +0.38"], "dipole_D": 1.22, "symmetry_number": 1}}, "reaction_enthalpy_at_298_K_kJ_mol": {"ωB97M-V": 46.8, "PW6B95-D3(BJ)": 45.6, "PBE0-D3(BJ)": 46.4, "r²SCAN-D4": 48.6, "CCSD(T)": 47.4, "range": "3.0 kJ/mol, 6% of their mean size", "signs": "agree"}, "of_which_zero_point_kJ_mol": 0.1, "reaction_entropy_at_298_K_J_mol_K": 33.4, "ωB97M-V_reaction_free_energy_at_1_bar_kJ_mol": {"100 °C": 34.5, "200 °C": 31.4, "300 °C": 28.3, "400 °C": 25.3}, "paths": [{"whole_spin": "singlet", "tries": 176, "path": "The lowest found. A lower one may exist.", "stages": [{"imaginary_mode_cm-1": "150i", "enthalpy_over_the_free_reactants_at_298_K_kJ_mol": {"ωB97M-V": 175.0, "PW6B95-D3(BJ)": 164.3, "PBE0-D3(BJ)": 169.6, "r²SCAN-D4": 173.8, "range": "10.7 kJ/mol, 6% of their mean size", "signs": "agree"}, "of_which_zero_point_kJ_mol": 11.1, "entropy_at_298_K_J_mol_K": -193.6, "parting": ["Si–O 1.76 Å, order 0.74", "Si–Si 2.61 Å, order 0.61"], "forming": ["Si–Si 2.72 Å, order 0.40", "Si–O 1.80 Å, order 0.64"], "other_bonds_between_the_two": ["Si–Si 2.90 Å, order 0.15"], "charge_on_the_first_reactants_atoms_e": 0.17, "structure_Å": "C 0.00 0.00 0.00; H -0.34 0.48 0.93; H 1.08 -0.19 0.06; H -0.19 0.68 -0.85; O -0.66 -1.24 -0.21; Si -2.24 -1.52 0.06; O -3.52 -0.81 -0.66; C -4.09 -0.84 -1.95; H -3.62 -0.10 -2.61; H -5.16 -0.60 -1.85; H -4.00 -1.83 -2.42; O -2.40 -0.80 1.55; C -3.61 -0.31 2.09; H -3.94 0.61 1.56; H -3.44 -0.07 3.15; H -4.43 -1.04 2.02; O -2.50 -3.17 0.62; C -2.66 -3.57 2.01; H -3.72 -3.49 2.29; H -2.33 -4.61 2.10; H -2.05 -2.90 2.62; Si -2.88 -4.23 -0.78; H -1.87 -5.02 -1.54; H -4.12 -3.89 -1.52; H -3.38 -5.28 0.18; Si -1.50 -2.62 -2.31; H -0.13 -3.19 -2.24; H -1.37 -1.21 -2.80; H -2.19 -3.33 -3.43"}]}], "rates": {"°C": [100, 200, 300, 400], "log10_rate_constant_cm3_per_molecule_and_s": {"ωB97M-V": [-41.0, -35.5, -31.9, -29.4], "PW6B95-D3(BJ)": [-39.5, -34.3, -31.0, -28.5], "PBE0-D3(BJ)": [-40.2, -34.9, -31.4, -29.0], "r²SCAN-D4": [-40.8, -35.4, -31.8, -29.3], "range": [1.5, 1.2, 0.9, 0.9]}, "ωB97M-V_log10_chance_per_collision": [-31.5, -26.1, -22.6, -20.0], "ωB97M-V_limited_at_300_°C_by": "a saddle", "ωB97M-V_tunnelling_factor_at_the_highest_saddle": [1.0, 1.0, 1.0, 1.0]}, "run_times": ["search over shapes, conformers and spins, with the learned potential OrbMol-v2, 4 runs (8 to 21 atoms): 16 to 131 s each on 4 vCPUs (AMD EPYC, Intel Xeon).", "ωB97X-D3(BJ) relaxations and vibrations, and single points in four functionals, in PySCF, 2 runs (20 to 21 atoms): 1,217 to 2,691 s each on 8 vCPUs (AMD EPYC, Intel Xeon).", "ωB97X-D3(BJ) relaxations and vibrations, and single points in four functionals, in PySCF, 2 runs (8 to 9 atoms): 60 to 119 s each on 4 vCPUs (AMD EPYC, Intel Xeon).", "search for a reaction's path, with the learned potential OrbMol-v2, 2 runs (29 atoms): 830 to 1,238 s each on 16 vCPUs (Intel Xeon).", "ωB97X-D3(BJ) saddle search and vibrations, and single points in four functionals, in PySCF (29 atoms): 3,736 s on 16 vCPUs (AMD EPYC).", "CCSD(T) in a triple-zeta basis, and MP2 in that and a quadruple-zeta one, in PySCF, 2 runs (20 to 21 atoms): 2,106 to 3,160 s each on 32 vCPUs (AMD EPYC).", "CCSD(T) in a triple-zeta basis, and MP2 in that and a quadruple-zeta one, in PySCF, 2 runs (8 to 9 atoms): 59 to 110 s each on 4 vCPUs (AMD EPYC, Intel Xeon)."]}